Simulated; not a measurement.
{"material": "I4/mmm MoSi₂(101) on I-42d CuInS₂(101)", "family": "metals on semiconductors and insulators", "design": {"substrate": "CuInS2", "film": "MoSi2", "fit": 1}, "method": "One abrupt interface between two stoichiometric slabs in vacuum, at 0 K, with the film strained to the substrate. Indices are on the axes of each space group's standard setting. Each crystal was relaxed beforehand in r²SCAN+rVV10 in VASP. The learned potential PET-MAD ranked its faces and endings, and with D3 chose the arrangement, and but for magnetic metals and some other magnets set the film's thinning and inner displacements and each slab's far face, which DFT holds as they are. r²SCAN+rVV10 in our DFT code (PAW, 480 eV, dipole correction) relaxed up to 6 Å on each side of the interface, and the same atoms of each slab alone, for up to three pairs of endings. The values are those of the pair with the highest work of separation less the cost of its two cuts, which is the potential's less what the bare slabs gain in DFT. Band edges are those of the unstrained bulk crystals in HSE06, plus any spin–orbit shift from r²SCAN in VASP, lined up by the atoms' potentials in each slab's middle, and followed to the interface along any field there.", "check_against_measurements": {"summary": "The barriers were compared with published measurements on 249 pairs, whatever face was measured and with a pair's two barriers related by its measured gap, and were 0.45 eV off for electrons and 0.53 for holes (root mean square), with the largest misses on wide gaps. Their differences between two substrates under one metal beat predicting none, though for electrons only narrowly without the gaps of over 5 eV, but those between two metals on one substrate didn't: they were 0.44 eV off against 0.38, though 70% of those measured at 0.2 eV or more had the right sign. The works were compared with those of 62 pairs, mostly from liquid drops on ceramics or glass and then raised by 28% (the median by which the solid metals' calculated surface energies exceed their liquids' measured surface tensions), and were 0.76 J/m² too high on average, most of all on nitrides, SiC and diamond, and their differences were worse than predicting none (1.04 against 0.54 J/m²). The dipole is unchecked. Where two metals' barriers were calculated to differ by 0.65 eV or more, the measured difference was typically a third of that, so a ranking of metals is the calculation's, and may not hold in real contacts. The 25 electron barriers that were calculated at 0.6 eV or less, with 1.5 eV or more for holes, were 0.5 eV too low on average. About a fifth of the library was added after this comparison: most of its magnets, ordered alloys and semimetals, every crystal of over 24 atoms, and those with Pr, Nd or a noble gas. Eleven electron barriers with those metals, seven of them Cr's, were then 0.77 eV off, or 0.43 without Cr on BN, which was 2.2 eV too low. Three more were stopped unfinished.", "properties": {"electron barrier": {"bar": "missed, with an error in a change of substrate of 0.63 eV, against a bar of 0.40 and 1.31 for predicting no change", "least_change_taken_as_resolved": "0.65 eV"}, "hole barrier": {"bar": "missed, with an error in a change of substrate of 0.80 eV, against a bar of 0.40 and 1.71 for predicting no change", "least_change_taken_as_resolved": "0.8 eV"}}, "failed": {"a barrier's change between two metals on one substrate": "an error of 0.44 eV, against a bar of 0.40 and 0.38 for predicting no change", "work of separation": "an error in a change of 1.04 J/m², against a bar of 0.45 and 0.54 for predicting no change"}}, "known_limit": "Against measurements of liquid metals on crystals with a gap, this method's works of separation did worse than predicting no change. They are those of ideal, clean faces, and can be many times the measured ones, above all on diamond, SiC and nitrides. Our DFT code often warns that a k-mesh, which is shifted off Γ, lacks the crystal's symmetry. For 107 bulk crystals with that warning, the HSE06 gaps were within 0.1 eV of VASP's. Its effect on the slabs is untested.", "warnings": ["Nothing tests how far the two crystals would react in time, or whether this interface could be grown. Other faces, endings or oxygen contents can give very different values."], "caution": "Some of these results are doubtful; see the notes after them.", "substrate": {"formula": "CuInS2", "space_group": "I-42d", "lattice_lengths_A": [5.497, 5.497, 11.102], "face": "(101)", "cells_in_the_ending": 1, "outer_planes_before_relaxing": "Cu, S at 0.6 Å, Cu at 1.2 Å, S at 1.7 Å", "on_the_relaxed_bare_face": "each element's outermost atom lies at a depth of 0.0 Å for S, 0.6 Å for Cu and 2.1 Å for In", "hse06_gap_eV": 1.19, "r2scan_rvv10_gap_without_spin_orbit_coupling_eV": 0.36, "spin_orbit_coupling_included": true, "bare_ionisation_energy_eV": 5.9, "bare_electron_affinity_eV": 4.71}, "film": {"formula": "MoSi2", "space_group": "I4/mmm", "lattice_lengths_A": [3.198, 3.198, 7.817], "face": "(101)", "cells_in_the_ending": 1, "outer_planes_before_relaxing": "Si, Mo at 1.0 Å, Si at 2.0 Å, Si at 3.0 Å", "on_the_relaxed_bare_face": "each element's outermost atom lies at a depth of 0.0 Å for Si and 1.0 Å for Mo", "note": "The lattice lengths are the unstrained crystal's, and the bare levels the strained film's.", "bare_work_function_eV": 5.15}, "fit": "8 cells of MoSi₂(101) on 3 of CuInS₂(101), with [1-2-1] along [1-3-1], in 102.2 Å² and 216 atoms; the film is strained by −2.4% and −3.1% in the plane and +1.3% along its normal", "values": {"electron_barrier_eV": 0.07, "hole_barrier_eV": 1.11, "work_of_separation_J_per_m2": 1.33, "shortest_distance_across_A": 2.17, "interface_dipole_eV": 0.36}, "standard_errors": {"work_of_separation_J_per_m2": 0.01, "electron_barrier_eV": 0.22, "hole_barrier_eV": 0.22, "interface_dipole_eV": 0.24}, "definitions": {"electron_barrier_eV": "The substrate's conduction edge less the Fermi level.", "hole_barrier_eV": "The Fermi level less the substrate's valence edge.", "work_of_separation_J_per_m2": "The energy to part the interface into two relaxed slabs, with the film still strained.", "shortest_distance_across_A": "The shortest distance between an atom of the substrate and one of the film.", "interface_dipole_eV": "How far joining raises the film's levels against the substrate's, from where a common vacuum level puts them.", "standard_errors": "Rough allowances for tied endings, a field in a slab, charge in r²SCAN's bands or a semimetal's gap on the k-mesh. They aren't statistical, and leave out the method's own error."}, "search": ["the learned potential PET-MAD, with D3's dispersion, relaxed 32 placings of 2 pairs of endings, and has a work of separation of 1.53 J/m² for this one", "CuInS₂ ends, before relaxing and in one cell of its face, in Cu, S at 0.6 Å, Cu at 1.2 Å, S at 1.7 Å", "MoSi₂ ends, before relaxing and in one cell of its face, in Si, Mo at 1.0 Å, Si at 2.0 Å, Si at 3.0 Å"], "other_endings": ["in the same DFT with CuInS₂ ending in S, In at 0.8 Å, S at 1.4 Å, In at 2.0 Å, which ranks 0.01 J/m² behind: electron barrier 0.24 eV, hole barrier 0.95 eV, dipole +0.11 eV and work of separation 1.32 J/m², with a bare ionisation energy of 5.98 eV for CuInS₂ and Si–S nearest across (its joined cell's furthest atom, of In, moved 2.30 Å; less sure, for charge in r²SCAN's own bands, a rearranged joined cell and the start of a reaction or of mixing)", "another pair of endings ties with the first, in this ranking or in the potential's alone, so its values could have come first"], "bonding": "shortest distance across 2.17 Å (Si–S, the film's atom first); contacts within 1.17 times their covalent radii and 0.7 Å of both atoms' shortest: Si–S 3.9 per nm² at 2.17–2.47 Å, Si–Cu 12.7 per nm² at 2.36–2.77 Å, Mo–S 2.0 per nm² at 2.57–2.79 Å, Mo–Cu 10.8 per nm² at 2.60–3.18 Å", "structure": {"cell_A": [[8.246, 6.194, 0.0], [-8.246, 6.194, 0.0], [0.0, 0.0, 50.4]], "symbols": "S In S In S Cu S Cu S In S In S Cu S Cu S In S In S Cu S Cu S In S In S Cu S Cu S In S In S Cu S Cu S In S In S Cu S Cu S In S In S Cu S Cu S In S In S Cu S Cu S In S In S Cu S Cu S In S In S Cu S Cu S In S In S Cu S Cu S In S In S Cu S Cu S In S In S Cu S Cu S In S In S Cu S Cu S In S In S Cu S Cu Si Mo Si Si Mo Si Si Mo Si Si Mo Si Si Mo Si Si Mo Si Si Mo Si Si Mo Si Si Mo Si Si Mo Si Si Mo Si Si Mo Si Si Mo Si Si Mo Si Si Mo Si Si Mo Si Si Mo Si Si Mo Si Si Mo Si Si Mo Si Si Mo Si Si Mo Si Si Mo Si Si Mo Si Si Mo Si Si Mo Si Si Mo Si Si Mo Si Si Mo Si Si Mo Si Si Mo Si Si Mo Si", "substrate_atoms": 120, "positions_from_the_learned_potential_A": [[-4.14, 5.67, 7.27], [0.39, 7.41, 8.55], [1.61, 9.48, 8.47], [0.02, 11.21, 9.14], [-1.48, 7.02, 10.05], [2.65, 8.87, 10.41], [-4.26, 4.46, 11.05], [0.02, 6.31, 11.66], [1.36, 8.12, 12.17], [-0.0, 10.05, 12.91], [-6.71, 5.71, 13.53], [2.75, 7.56, 14.15], [-4.12, 3.29, 14.9], [-5.5, 5.07, 15.38], [1.21, 6.92, 15.99], [-0.0, 8.78, 16.61], [1.37, 10.56, 17.08], [2.75, 6.29, 17.84], [-1.21, 8.14, 18.46], [2.75, 10.0, 19.07], [-4.12, 5.73, 19.83], [-0.0, 7.51, 20.3], [1.21, 9.36, 20.92], [-0.0, 11.22, 21.54], [-1.37, 6.81, 22.01], [2.75, 8.73, 22.77], [-3.96, 4.39, 23.38], [0.0, 6.24, 24.0], [1.37, 8.17, 24.76], [0.0, 9.95, 25.23], [-7.03, 5.61, 25.85], [2.64, 7.38, 26.52], [-1.38, 9.2, 26.96], [-5.45, 4.9, 27.64], [1.55, 6.83, 28.45], [0.01, 8.67, 28.98], [1.59, 10.46, 29.69], [-4.32, 6.19, 31.07], [-1.68, 9.1, 30.9], [3.41, 9.79, 30.96], [6.85, 5.67, 7.27], [-5.11, 7.41, 8.55], [4.36, 3.29, 8.47], [2.77, 5.02, 9.14], [-6.98, 7.02, 10.05], [-2.85, 8.87, 10.41], [-1.51, 10.66, 11.05], [-5.48, 6.31, 11.66], [-4.14, 8.12, 12.17], [2.75, 3.85, 12.91], [4.28, 5.71, 13.53], [-2.75, 7.56, 14.15], [-1.37, 9.48, 14.9], [5.5, 5.07, 15.38], [-4.28, 6.92, 15.99], [2.75, 2.58, 16.61], [4.12, 4.37, 17.08], [-2.75, 6.29, 17.84], [1.53, 1.95, 18.46], [-2.75, 10.0, 19.07], [6.87, 5.73, 19.83], [-5.5, 7.51, 20.3], [3.96, 3.17, 20.92], [2.75, 5.02, 21.54], [-6.87, 6.81, 22.01], [-2.75, 8.73, 22.77], [-1.21, 10.58, 23.38], [-5.5, 6.24, 24.0], [-4.12, 8.17, 24.76], [2.75, 3.76, 25.23], [3.96, 5.61, 25.85], [-2.81, 7.42, 26.55], [1.21, 3.05, 26.73], [5.58, 4.99, 27.66], [-4.11, 6.79, 28.61], [2.5, 2.4, 28.7], [3.82, 4.41, 29.29], [-0.28, 0.94, 31.0], [0.73, 2.88, 30.42], [4.11, 3.11, 31.22], [1.35, 5.67, 7.27], [5.89, 7.41, 8.55], [-1.14, 3.29, 8.47], [-2.73, 5.02, 9.14], [4.01, 7.02, 10.05], [-0.1, 2.67, 10.41], [1.24, 4.46, 11.05], [5.52, 6.31, 11.66], [-1.39, 1.92, 12.17], [-2.75, 3.85, 12.91], [-1.21, 5.71, 13.53], [-0.0, 1.36, 14.15], [1.37, 3.29, 14.9], [0.0, 5.07, 15.38], [6.71, 6.92, 15.99], [-2.75, 2.58, 16.61], [-1.37, 4.37, 17.08], [-0.0, 0.1, 17.84], [4.28, 8.14, 18.46], [-0.0, 3.8, 19.07], [1.37, 5.73, 19.83], [5.5, 7.51, 20.3], [-1.53, 3.17, 20.92], [-2.75, 5.02, 21.54], [4.12, 6.81, 22.01], [-0.0, 2.54, 22.77], [1.53, 4.39, 23.38], [5.5, 6.24, 24.0], [-1.37, 1.97, 24.76], [-2.75, 3.76, 25.23], [-1.53, 5.61, 25.85], [-0.12, 1.17, 26.52], [4.11, 9.14, 26.84], [0.09, 5.06, 27.63], [7.17, 6.74, 28.52], [-2.49, 2.57, 28.65], [-1.74, 4.81, 29.26], [3.6, 5.77, 31.07], [4.44, 7.81, 30.63], [-0.36, 4.85, 31.1], [0.4, 3.04, 43.13], [2.76, 3.04, 42.15], [1.01, 1.5, 41.24], [-4.87, 7.69, 40.24], [1.62, 3.05, 39.21], [-0.15, 1.5, 38.23], [-6.06, 7.69, 37.24], [0.41, 3.04, 36.24], [2.78, 3.04, 35.25], [1.0, 1.5, 34.24], [3.37, 4.58, 33.36], [1.73, 3.02, 32.36], [4.52, 7.69, 43.13], [-1.36, 1.5, 42.15], [5.13, 6.14, 41.24], [7.5, 6.15, 40.24], [5.74, 7.69, 39.21], [3.97, 6.15, 38.23], [6.31, 6.15, 37.23], [4.53, 7.7, 36.22], [-1.35, 1.51, 35.22], [5.12, 6.16, 34.28], [-0.77, 3.07, 33.3], [5.84, 7.7, 32.33], [-3.72, 7.69, 43.13], [-1.36, 7.69, 42.15], [-3.11, 6.14, 41.24], [-0.74, 6.15, 40.24], [-2.5, 7.69, 39.21], [-4.27, 6.15, 38.23], [-1.94, 6.14, 37.24], [-3.71, 7.7, 36.26], [-1.34, 7.72, 35.23], [-3.11, 6.13, 34.32], [-0.76, 9.23, 33.26], [-2.53, 7.49, 32.25], [-7.84, 6.14, 43.13], [-5.49, 6.14, 42.15], [1.01, 10.79, 41.24], [-4.87, 4.6, 40.24], [-6.62, 6.15, 39.21], [-0.15, 10.79, 38.23], [-6.06, 4.59, 37.24], [-7.84, 6.15, 36.25], [-5.49, 6.15, 35.26], [0.98, 10.81, 34.23], [-4.86, 7.68, 33.31], [-6.65, 6.21, 32.27], [4.52, 4.59, 43.13], [-1.36, 10.79, 42.15], [-3.11, 9.24, 41.24], [-0.74, 9.24, 40.24], [5.74, 4.6, 39.21], [3.97, 3.05, 38.23], [-1.93, 9.24, 37.24], [4.54, 4.59, 36.26], [-1.35, 10.76, 35.23], [-3.11, 9.22, 34.22], [7.47, 6.14, 33.32], [5.72, 4.7, 32.38], [-3.72, 4.59, 43.13], [-1.36, 4.59, 42.15], [-3.11, 3.05, 41.24], [-0.74, 3.05, 40.24], [-2.5, 4.6, 39.21], [3.97, 9.24, 38.23], [-1.94, 3.05, 37.24], [-3.71, 4.59, 36.25], [-1.36, 4.58, 35.24], [-3.14, 3.06, 34.2], [-0.78, 6.11, 33.35], [-2.57, 4.64, 32.26], [0.4, 9.24, 43.13], [2.76, 9.24, 42.15], [1.01, 7.69, 41.24], [3.38, 7.69, 40.24], [1.62, 9.24, 39.21], [-0.15, 7.69, 38.23], [2.19, 7.69, 37.24], [0.42, 9.24, 36.26], [2.75, 9.23, 35.21], [0.99, 7.66, 34.2], [-4.9, 4.64, 33.34], [1.58, 9.28, 32.4], [0.4, 6.14, 43.13], [2.76, 6.14, 42.15], [1.01, 4.59, 41.24], [3.38, 4.6, 40.24], [1.62, 6.15, 39.21], [-0.15, 4.6, 38.23], [2.19, 4.6, 37.24], [0.42, 6.15, 36.25], [2.77, 6.17, 35.22], [1.02, 4.59, 34.27], [3.34, 7.68, 33.21], [1.52, 6.01, 32.26]], "relaxed_positions_A": [[-4.14, 5.67, 7.27], [0.39, 7.41, 8.55], [1.61, 9.48, 8.47], [0.02, 11.21, 9.14], [-1.48, 7.02, 10.05], [2.65, 8.87, 10.41], [-4.26, 4.46, 11.05], [0.02, 6.31, 11.66], [1.36, 8.12, 12.17], [0.0, 10.05, 12.91], [-6.71, 5.71, 13.53], [2.75, 7.56, 14.15], [-4.12, 3.29, 14.9], [-5.5, 5.07, 15.38], [1.21, 6.92, 15.99], [0.0, 8.78, 16.61], [1.37, 10.56, 17.08], [2.75, 6.29, 17.84], [-1.21, 8.14, 18.46], [2.75, 10.0, 19.07], [-4.12, 5.73, 19.83], [0.0, 7.51, 20.3], [1.21, 9.36, 20.92], [0.0, 11.22, 21.54], [-1.37, 6.81, 22.01], [2.75, 8.73, 22.77], [-3.96, 4.39, 23.38], [0.0, 6.24, 24.0], [1.37, 8.17, 24.76], [0.0, 9.95, 25.23], [-7.03, 5.61, 25.85], [2.66, 7.39, 26.51], [-1.4, 9.19, 26.94], [-5.43, 4.91, 27.62], [1.56, 6.85, 28.43], [0.01, 8.68, 28.95], [1.6, 10.45, 29.65], [-4.25, 6.19, 31.15], [-1.61, 9.13, 30.93], [3.39, 9.8, 31.01], [6.85, 5.67, 7.27], [-5.11, 7.41, 8.55], [4.36, 3.29, 8.47], [2.77, 5.02, 9.14], [-6.98, 7.02, 10.05], [-2.85, 8.87, 10.41], [-1.51, 10.66, 11.05], [-5.48, 6.31, 11.66], [-4.14, 8.12, 12.17], [2.75, 3.85, 12.91], [4.28, 5.71, 13.53], [-2.75, 7.56, 14.15], [-1.37, 9.48, 14.9], [5.5, 5.07, 15.38], [-4.28, 6.92, 15.99], [2.75, 2.58, 16.61], [4.12, 4.37, 17.08], [-2.75, 6.29, 17.84], [1.53, 1.95, 18.46], [-2.75, 10.0, 19.07], [6.87, 5.73, 19.83], [-5.5, 7.51, 20.3], [3.96, 3.17, 20.92], [2.75, 5.02, 21.54], [-6.87, 6.81, 22.01], [-2.75, 8.73, 22.77], [-1.21, 10.58, 23.38], [-5.5, 6.24, 24.0], [-4.12, 8.17, 24.76], [2.75, 3.76, 25.23], [3.96, 5.61, 25.85], [-2.84, 7.4, 26.58], [1.23, 3.04, 26.77], [5.56, 4.97, 27.68], [-4.11, 6.8, 28.56], [2.47, 2.38, 28.78], [3.78, 4.4, 29.3], [-0.23, 0.9, 30.99], [0.67, 2.94, 30.58], [4.17, 3.1, 31.24], [1.35, 5.67, 7.27], [5.89, 7.41, 8.55], [-1.14, 3.29, 8.47], [-2.73, 5.02, 9.14], [4.01, 7.02, 10.05], [-0.1, 2.67, 10.41], [1.24, 4.46, 11.05], [5.52, 6.31, 11.66], [-1.39, 1.92, 12.17], [-2.75, 3.85, 12.91], [-1.21, 5.71, 13.53], [0.0, 1.36, 14.15], [1.37, 3.29, 14.9], [0.0, 5.07, 15.38], [6.71, 6.92, 15.99], [-2.75, 2.58, 16.61], [-1.37, 4.37, 17.08], [0.0, 0.1, 17.84], [4.28, 8.14, 18.46], [0.0, 3.8, 19.07], [1.37, 5.73, 19.83], [5.5, 7.51, 20.3], [-1.53, 3.17, 20.92], [-2.75, 5.02, 21.54], [4.12, 6.81, 22.01], [0.0, 2.54, 22.77], [1.53, 4.39, 23.38], [5.5, 6.24, 24.0], [-1.37, 1.97, 24.76], [-2.75, 3.76, 25.23], [-1.53, 5.61, 25.85], [-0.1, 1.18, 26.53], [4.13, 9.15, 26.85], [0.1, 5.07, 27.63], [7.17, 6.73, 28.52], [-2.49, 2.55, 28.67], [-1.73, 4.8, 29.24], [3.58, 5.77, 31.09], [4.45, 7.81, 30.69], [-0.39, 4.94, 31.1], [0.4, 3.05, 43.21], [2.76, 3.05, 42.23], [1.01, 1.5, 41.32], [-4.87, 7.7, 40.31], [1.62, 3.05, 39.29], [-0.15, 1.5, 38.31], [-6.04, 7.7, 37.32], [0.43, 3.05, 36.3], [2.8, 3.04, 35.31], [1.03, 1.51, 34.27], [3.42, 4.61, 33.41], [1.84, 3.03, 32.4], [4.52, 7.69, 43.21], [-1.36, 1.5, 42.23], [5.13, 6.14, 41.32], [7.5, 6.15, 40.31], [5.74, 7.7, 39.29], [3.97, 6.15, 38.31], [6.32, 6.15, 37.31], [4.55, 7.71, 36.28], [-1.33, 1.52, 35.26], [5.15, 6.18, 34.33], [-0.73, 3.06, 33.27], [5.88, 7.69, 32.35], [-3.72, 7.69, 43.21], [-1.36, 7.69, 42.23], [-3.11, 6.14, 41.32], [-0.74, 6.15, 40.31], [-2.5, 7.7, 39.29], [-4.28, 6.15, 38.31], [-1.92, 6.14, 37.31], [-3.69, 7.7, 36.32], [-1.33, 7.71, 35.3], [-3.09, 6.13, 34.36], [-0.72, 9.24, 33.34], [-2.49, 7.52, 32.32], [-7.85, 6.14, 43.21], [-5.49, 6.14, 42.23], [1.01, 10.79, 41.32], [-4.87, 4.6, 40.31], [-6.63, 6.15, 39.29], [-0.15, 10.79, 38.31], [-6.05, 4.6, 37.31], [-7.82, 6.15, 36.32], [-5.46, 6.16, 35.33], [1.01, 10.83, 34.29], [-4.82, 7.67, 33.36], [-6.59, 6.19, 32.34], [4.52, 4.59, 43.21], [-1.36, 10.79, 42.23], [-3.11, 9.24, 41.32], [-0.74, 9.25, 40.31], [5.74, 4.6, 39.29], [3.97, 3.05, 38.31], [-1.92, 9.25, 37.31], [4.56, 4.6, 36.32], [-1.33, 10.78, 35.29], [-3.08, 9.23, 34.28], [7.52, 6.15, 33.36], [5.77, 4.71, 32.42], [-3.72, 4.59, 43.21], [-1.36, 4.6, 42.23], [-3.11, 3.05, 41.32], [-0.74, 3.05, 40.31], [-2.5, 4.6, 39.29], [3.97, 9.25, 38.31], [-1.92, 3.05, 37.31], [-3.69, 4.59, 36.31], [-1.33, 4.58, 35.28], [-3.11, 3.06, 34.24], [-0.74, 6.12, 33.4], [-2.54, 4.67, 32.31], [0.4, 9.24, 43.21], [2.76, 9.24, 42.23], [1.01, 7.69, 41.32], [3.38, 7.7, 40.31], [1.62, 9.25, 39.29], [-0.15, 7.7, 38.31], [2.2, 7.7, 37.31], [0.44, 9.24, 36.31], [2.77, 9.24, 35.28], [1.01, 7.65, 34.26], [-4.87, 4.64, 33.4], [1.61, 9.29, 32.48], [0.4, 6.14, 43.21], [2.76, 6.14, 42.23], [1.01, 4.6, 41.32], [3.38, 4.6, 40.31], [1.62, 6.15, 39.29], [-0.15, 4.6, 38.31], [2.2, 4.6, 37.31], [0.44, 6.15, 36.31], [2.79, 6.16, 35.29], [1.04, 4.59, 34.28], [3.37, 7.69, 33.25], [1.55, 6.08, 32.32]], "largest_force_eV_per_A": 0.038}, "notes_on_the_results": {"warnings": ["The Fermi level has reached r²SCAN's own conduction band, whose carriers hold it back, so the barriers are less sure. The edges are read just behind the relaxed atoms.", "The joined cell has rearranged, moving an atom of Cu in CuInS₂ by 1.8 Å, and another search could end elsewhere.", "The crystals have begun to react or mix, and the values include that. These atoms have lost at least half of their shortest bonds to their own crystal, and are bonded to the other: 1 Cu of CuInS₂ (from S to Si)."]}, "run_times": ["structure search with the learned potential PET-MAD and D3 (216 atoms): 566 s on 16 vCPUs (AMD EPYC).", "r²SCAN+rVV10 potentials and edges of a bulk crystal in our DFT code (8 atoms): 5 s on 16 vCPUs (AMD EPYC).", "HSE06 band edges of a bulk crystal in our DFT code (8 atoms): 9 s on 16 vCPUs (AMD EPYC).", "r²SCAN+rVV10 relaxation of a slab in our DFT code, 5 runs (96 to 216 atoms): 62 to 1,216 s each on 16 vCPUs (AMD EPYC, Intel Xeon).", "r²SCAN+rVV10 single point of a slab in our DFT code, 2 runs (216 atoms): 371 to 447 s each on 60 vCPUs (AMD EPYC).", "r²SCAN+rVV10 single point of a slab in our DFT code, 3 runs (96 to 120 atoms): 47 to 314 s each on 16 vCPUs (AMD EPYC, Intel Xeon)."]}